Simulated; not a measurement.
{"property": "wetting of a surface by a metal: the energies of its first pseudomorphic layers", "metal": "Ir", "substrate": "Rh(110)", "series": ["Whole layers on Rh(110), by the metal", "Whole layers of Ir, by the substrate"], "slab": "The slab was cut from the bulk crystal, and its lowest 3 atoms are held. Its cell has 11 atoms.", "method": "Plane-wave PAW DFT, with a dipole correction, a 18×13 k-mesh shifted off Γ and 0.15 eV of Gaussian smearing, from which the energies are extrapolated to none. r²SCAN+rVV10 (cutoff 570 eV) chose the structures. PBEsol (420 eV), rev-vdW-DF2 (420 eV) and RPBE (420 eV) relaxed those again wherever they give a value, with no wider search. Each of these has its own lattice constant. In the DFT code each final energy had a search for lower electronic states with collinear spins, which doesn't try every magnetic order. There is no spin–orbit, zero-point or thermal term, and no vibrations were calculated. The free atom is in each method's lowest state, which needn't be the real atom's.", "search": "Each layer has one atom in the face's smallest cell. It was relaxed from each deep hollow of the best stack so far. The stacks of two and three were also built whole on the clean slab, with each layer in either of its two deepest places, and relaxed. Each method then relaxed the best again from a shifted start with no symmetry, while the other places may be saddles. The buried layer began as the first, with its atom and the substrate's top one swapped. The face's smallest cell allows nothing with a longer period, such as a slightly denser or looser layer, a dislocation, a ripple, or an alloy or antiferromagnetic order within a layer, any of which could lie lower. The clean face is unreconstructed too, which favours wetting where the real one reconstructs.", "definitions": "A layer's energy is the best stack's with it less the best without it, for each atom, over the unstrained bulk metal. If the first is negative, a whole layer is lower than large islands on this bare surface, so the metal wets it in equilibrium. If it's positive, this pseudomorphic layer alone doesn't wet.", "known_errors": "This method missed our own mark against measurements. In r²SCAN+rVV10 the first layer's sign gave the observed growth in 29 of 35 pairs, and wrongly said 'wets' in 1 and 'does not wet' in 5, while guessing that metals alone are wetted gets 29. Most of the latter misses are cobalt's. Real growth needn't be in equilibrium, and no nitride or carbide was among those pairs. On twelve of their own faces, metals' layers, which should be zero, were within 0.04 eV of it (about 1% of their cohesive energies). The smallest cell can hold a layer that isn't stable. ", "doubts": ["Some of these results are doubtful; see the notes after them."], "layers'_energies_over_the_bulk_metal_eV": {"layer 1": {"r²SCAN+rVV10": 0.35, "PBEsol": 0.31, "rev-vdW-DF2": 0.29, "RPBE": 0.31}, "layer 2": {"r²SCAN+rVV10": -0.08, "PBEsol": -0.11, "rev-vdW-DF2": -0.09, "RPBE": -0.1}, "layer 3": {"r²SCAN+rVV10": 0.09, "PBEsol": 0.08, "rev-vdW-DF2": 0.08, "RPBE": 0.07}}, "agreement_on_the_sign": {"layer 1": "all 4 methods agree", "layer 2": "all 4 methods agree", "layer 3": "all 4 methods agree"}, "first_layer's_change_of_the_surface_energy_J_per_m2": {"r²SCAN+rVV10": 0.55, "PBEsol": 0.49, "rev-vdW-DF2": 0.45, "RPBE": 0.47}, "first_layer's_binding_against_free_atoms_eV": {"r²SCAN+rVV10": 7.23, "PBEsol": 8.07, "rev-vdW-DF2": 7.42, "RPBE": 6.22}, "first_layer_buried_under_the_substrate's_top_layer_over_lying_on_it_eV": {"r²SCAN+rVV10": -0.41, "PBEsol": -0.39, "rev-vdW-DF2": -0.36, "RPBE": -0.38}, "free_atom's_unpaired_electrons": {"r²SCAN+rVV10": 3.0, "PBEsol": 3.0, "rev-vdW-DF2": 3.0, "RPBE": 3.0}, "bulk_metal_cohesive_energy_eV": {"r²SCAN+rVV10": 7.58, "PBEsol": 8.38, "rev-vdW-DF2": 7.71, "RPBE": 6.53}, "in_r²SCAN+rVV10": {"surface_cell_ang": [[2.679, 0.0], [0.0, 3.788]], "bulk_metal": "fcc, with a = 3.834 Å", "principal_strains_of_the_layers_percent": {"against its own fcc (110)": [-1.2, -1.2]}, "clean_slab": {"work_function_eV": 4.58}, "with 1 layer": {"neighbours_beneath_from_the_first_layer_up": ["5 Rh at 2.58 Å, and straight above Rh at a depth of 2.58 Å"], "bader_charges_from_the_first_layer_up_e": [-0.11], "Hirshfeld_moments_from_the_first_layer_up_muB": [0.51], "top_layer's_d_band_centre_within_-10_to_8_eV_of_the_Fermi_level_eV": -2.19, "work_function_eV": 5.03, "atoms_ang": ["Rh 0.000 0.000 2.000", "Rh 1.339 1.894 3.339", "Rh 0.000 0.000 4.679", "Rh 1.339 1.894 6.028", "Rh 0.000 0.000 7.353", "Rh 1.339 1.894 8.685", "Rh 0.000 0.000 10.035", "Rh 1.339 1.894 11.386", "Rh 0.000 0.000 12.693", "Rh 1.339 1.894 14.033", "Rh 0.000 0.000 15.480", "Ir 1.339 1.894 16.617"]}, "with 2 layers": {"neighbours_beneath_from_the_first_layer_up": ["4 Rh at 2.74 Å and 1 Rh at 2.79 Å, and straight above Rh at a depth of 2.79 Å", "4 Ir at 2.59 Å and 1 Rh at 2.61 Å, and straight above Rh at a depth of 2.61 Å"], "bader_charges_from_the_first_layer_up_e": [-0.03, -0.05], "Hirshfeld_moments_from_the_first_layer_up_muB": [-0.01, -0.04], "top_layer's_d_band_centre_within_-10_to_8_eV_of_the_Fermi_level_eV": -2.34, "work_function_eV": 5.13, "atoms_ang": ["Rh 0.000 0.000 2.000", "Rh 1.339 1.894 3.339", "Rh 0.000 0.000 4.679", "Rh 1.339 1.894 6.032", "Rh -0.001 0.000 7.337", "Rh 1.337 1.894 8.696", "Rh -0.003 0.000 10.031", "Rh 1.336 1.894 11.364", "Rh -0.004 0.000 12.730", "Rh 1.335 1.894 14.033", "Rh -0.005 0.000 15.362", "Ir 1.334 1.894 16.826", "Ir 2.673 3.788 17.970"]}, "with 3 layers": {"neighbours_beneath_from_the_first_layer_up": ["1 Rh at 2.66 Å and 4 Rh at 2.69 Å, and straight above Rh at a depth of 2.66 Å", "4 Ir at 2.71 Å and 1 Rh at 2.76 Å, and straight above Rh at a depth of 2.76 Å", "5 Ir at 2.62 Å, and straight above Ir at a depth of 2.62 Å"], "bader_charges_from_the_first_layer_up_e": [-0.05, 0.04, -0.06], "Hirshfeld_moments_from_the_first_layer_up_muB": [0.0, -0.02, -0.04], "top_layer's_d_band_centre_within_-10_to_8_eV_of_the_Fermi_level_eV": -2.26, "work_function_eV": 4.97, "atoms_ang": ["Rh 0.000 0.000 2.000", "Rh 1.339 1.894 3.339", "Rh 0.000 0.000 4.679", "Rh 1.340 1.894 6.033", "Rh 0.000 0.000 7.342", "Rh 1.340 1.894 8.684", "Rh 0.001 0.000 10.039", "Rh 1.341 1.894 11.363", "Rh 0.002 0.000 12.709", "Rh 1.342 1.894 14.069", "Rh 0.004 0.000 15.378", "Ir 1.344 1.894 16.733", "Ir 2.684 3.788 18.137", "Ir 4.024 5.682 19.349"]}, "with the buried layer": {"top_atoms_ang": ["Rh 0.000 0.000 12.692", "Rh 1.339 1.894 14.057", "Ir 0.000 0.000 15.422", "Rh 1.339 1.894 16.641"]}}, "notes_on_the_results": {"doubts": ["The clean slab is magnetic in r²SCAN+rVV10, which may be an artefact, and the energies there include whatever of that magnetism the metal quenches."]}, "run_times": ["r²SCAN+rVV10 relaxation of a bulk metal in the DFT code, 2 runs (1 atoms): 9 to 12 s each on 8 vCPUs (AMD EPYC).", "r²SCAN+rVV10 relaxation of a clean slab (11 atoms): 296 s on 16 vCPUs (AMD EPYC).", "r²SCAN+rVV10 relaxation of whole layers, with the search for lower states, in the DFT code, 16 runs (12 to 14 atoms): 428 to 2,457 s each on 8 vCPUs (AMD EPYC, Intel Xeon).", "r²SCAN+rVV10 relaxation of whole layers from a shifted start, with no symmetry, in the DFT code, 4 runs (12 to 14 atoms): 185 to 287 s each on 8 vCPUs (AMD EPYC).", "PBEsol relaxation of a bulk metal in the DFT code, 2 runs (1 atoms): 8 s each on 8 vCPUs (AMD EPYC).", "PBEsol relaxation of a clean slab (11 atoms): 32 s on 16 vCPUs (AMD EPYC).", "PBEsol relaxation of whole layers, with the search for lower states, in the DFT code, 4 runs (12 to 14 atoms): 93 to 117 s each on 8 vCPUs (AMD EPYC).", "PBEsol relaxation of whole layers from a shifted start, with no symmetry, in the DFT code, 4 runs (12 to 14 atoms): 44 to 78 s each on 8 vCPUs (AMD EPYC).", "rev-vdW-DF2 relaxation of a bulk metal in the DFT code, 2 runs (1 atoms): 7 to 8 s each on 8 vCPUs (AMD EPYC).", "rev-vdW-DF2 relaxation of a clean slab (11 atoms): 38 s on 16 vCPUs (AMD EPYC).", "rev-vdW-DF2 relaxation of whole layers, with the search for lower states, in the DFT code, 4 runs (12 to 14 atoms): 110 to 118 s each on 8 vCPUs (AMD EPYC).", "rev-vdW-DF2 relaxation of whole layers from a shifted start, with no symmetry, in the DFT code, 4 runs (12 to 14 atoms): 49 to 75 s each on 8 vCPUs (AMD EPYC).", "RPBE relaxation of a bulk metal in the DFT code, 2 runs (1 atoms): 8 to 9 s each on 8 vCPUs (AMD EPYC).", "RPBE relaxation of a clean slab (11 atoms): 40 s on 16 vCPUs (AMD EPYC).", "RPBE relaxation of whole layers, with the search for lower states, in the DFT code, 4 runs (12 to 14 atoms): 128 to 170 s each on 8 vCPUs (AMD EPYC).", "RPBE relaxation of whole layers from a shifted start, with no symmetry, in the DFT code, 4 runs (12 to 14 atoms): 47 to 74 s each on 8 vCPUs (AMD EPYC).", "r²SCAN+rVV10 single point of a clean slab, with the search for lower states, in the DFT code (11 atoms): 294 s on 16 vCPUs (AMD EPYC).", "r²SCAN+rVV10 states of a free atom in the DFT code (1 atoms): 242 s on 8 vCPUs (AMD EPYC).", "PBEsol single point of a clean slab, with the search for lower states, in the DFT code (11 atoms): 56 s on 16 vCPUs (AMD EPYC).", "PBEsol states of a free atom in the DFT code (1 atoms): 30 s on 8 vCPUs (AMD EPYC).", "rev-vdW-DF2 single point of a clean slab, with the search for lower states, in the DFT code (11 atoms): 64 s on 16 vCPUs (AMD EPYC).", "rev-vdW-DF2 states of a free atom in the DFT code (1 atoms): 164 s on 8 vCPUs (AMD EPYC).", "RPBE single point of a clean slab, with the search for lower states, in the DFT code (11 atoms): 69 s on 16 vCPUs (AMD EPYC).", "RPBE states of a free atom in the DFT code (1 atoms): 49 s on 8 vCPUs (AMD EPYC)."]}